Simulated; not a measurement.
{"property": "how strain changes a point defect's energies", "host": "orthorhombic Si2N2O", "formula": "Si2N2O", "defect": "N on a site of O paired with a vacancy of O", "symbol": "N_O–v_O", "method": "Plane-wave PAW DFT, in a supercell of 160 sites with one k-point away from Γ, Gaussian smearing of 0.01 eV and no symmetry, at 0 K and without vibrations, dispersion or spin–orbit coupling. Each charge starts from its own lowest site, structure and spin, which a search of many sites, rebonded shapes and random moves had found in r²SCAN and HSE06, without strain and with an older build. HSE06 relaxed the atoms to 0.005 eV/Å without strain, and to 0.01 at each strain of the series. DD-r²SCAN and r²SCAN each moved the atoms again, without strain. Each method has its own lattice and elastic constants, and its cutoff's middle is 510 eV in HSE06, 570 eV in DD-r²SCAN and 570 eV in r²SCAN. DD-r²SCAN is a dielectric-dependent global hybrid on r²SCAN, whose 31.1% of exact exchange is the inverse of r²SCAN's optical permittivity. Each relaxed cell was searched for lower electronic states, with an open shell's net spin held. A strained one starts from the unstrained structure and magnetic order, so another form may come lower under strain. Dipoles come from the stress less the perfect supercell's, averaged over the defect's own symmetry. Charged formation energies have Kumagai and Oba's correction, with r²SCAN's static permittivity and its slope in the strain. Their dipoles take the band edge's own slope, in place of the program's estimated offset.", "known_error": "Against measurements, and as a share of their mean size, HSE06 missed the volumes of 12 dopants in Si, Ge, GaAs and diamond by 20% on average, the pressure shifts of 16 levels in Si, Ge, GaAs and InP by 19%, and the traceless dipoles of 6 defects in Si and diamond by 26%, with every clear sign right. Most of those levels' shifts are largely the band's own. No other host was checked, and so no oxide or nitride.", "definitions": "Strain and stress are positive in tension. The conventional cell's a lies along x and its b in the plane of x and y, and tensors are listed as xx, yy, zz, yz, xz and xy. The elastic dipole is minus the formation energy's slope in the strain, with the atoms' chemical potentials fixed. The relaxation volume is that energy's slope in the pressure, where 1 Å³ is 6.24 meV/GPa. It's the crystal's change of volume at a fixed number of sites. An atom's listed neighbours are only its nearest, and may leave out bonds that are over about a tenth longer. So these volumes and the series leave out the new site that a vacancy's atom may take elsewhere, which its formation volume and enthalpy would include. A charged defect's values depend on where its electrons go, and have the Fermi level tied to the valence band's top unless they name the conduction band. Where a strain splits either edge, dipoles and slopes take its mean, while the series takes the highest valence state and the lowest conduction one. Under biaxial strain the crystal is a film on the named plane with a free face, and under uniaxial stress a bar along the named direction with free sides, both by linear elasticity. The values hold only for the printed form and its copies under the host's symmetry. Any form on an unlike site or along an unlike bond wasn't strained, though it can lie close in energy and have slopes of the other sign.", "notes": ["By the search it can also take the charge -2 and +2, at which it wasn't strained.", "All the methods share a supercell and k-point that needn't have the host's symmetry. Where an unpaired electron has nearly equal orbitals to choose from, that can pick one or turn the dipole."], "host_crystal": {"space_group": "Cmc2_1", "a_b_c_Å": {"HSE06": [8.887, 5.506, 4.857], "DD-r²SCAN": [8.832, 5.474, 4.829], "r²SCAN": [8.885, 5.501, 4.856]}, "volume_per_atom_Å3": {"HSE06": 11.88, "DD-r²SCAN": 11.67, "r²SCAN": 11.87}, "bulk_modulus_GPa": {"HSE06": 143, "DD-r²SCAN": 147, "r²SCAN": 134}, "elastic_constants_in_HSE06_GPa": {"C11": 337, "C12": 91, "C13": 59, "C22": 260, "C23": 39, "C33": 337, "C44": 143, "C55": 64, "C66": 80}, "band_gap_eV": {"HSE06": 6.59, "DD-r²SCAN": 8.2, "r²SCAN": 5.63}, "gap_under_pressure_meV_per_GPa": {"HSE06": 57.8, "DD-r²SCAN": 63.2, "r²SCAN": 66.4}, "dipole_to_add_per_unit_charge_for_the_conduction_band_in_HSE06_eV": [11.1, 5.8, 9.1, 0.0, 0.0, 0.0]}, "states": [{"charge": 1, "net_spin_μB": 0, "structure_in_HSE06": {"point_group_within_0.1_Å": "m", "in_words": "One N has 2 Si at 1.60 Å, and lies on a site of O, which in the perfect crystal has 2 neighbours at a mean 1.62 Å. A site of O, which in the perfect crystal has 2 neighbours at a mean 1.62 Å, is empty, with 2 Si at 2.22 Å from its middle. The host's other largest moves are Si by 0.60 Å and Si by 0.60 Å.", "nearest_atoms_Å": ["N 0.00 1.22 -1.20", "Si -1.55 0.82 -1.03", "Si 1.55 0.82 -1.03", "Si 2.17 -0.76 1.47", "Si -2.17 -0.76 1.47"]}, "Bader_charges_and_volumes_in_HSE06": "N -2.32 e and 23.5 Å³; the perfect host's N -2.39 e and 17.4 Å³; the perfect host's O -1.69 e and 17.7 Å³; the perfect host's Si +3.24 e and 3.0 Å³", "elastic_dipole_eV": {"HSE06": [8.0, 9.1, 5.2, -0.4, 0.0, 0.0], "DD-r²SCAN": [7.4, 9.1, 5.3, -0.5, 0.0, 0.0], "r²SCAN": [6.5, 8.2, 5.0, -0.5, 0.0, 0.0]}, "relaxation_volume_Å3": {"HSE06": 8.4, "DD-r²SCAN": 8.1, "r²SCAN": 8.1}, "relaxation_volume_with_the_Fermi_level_at_the_conduction_band_Å3": {"HSE06": 17.7, "DD-r²SCAN": 18.3, "r²SCAN": 18.7}, "slopes_of_the_formation_energy": {"meV_per_%_of_biaxial_strain": {"(0 0 1)": {"HSE06": -155, "DD-r²SCAN": -151, "r²SCAN": -134}}, "meV_per_%_of_strain_under_uniaxial_stress": {"[1 0 0]": {"HSE06": -42, "DD-r²SCAN": -37, "r²SCAN": -34}}}}, {"charge": 0, "net_spin_μB": 1, "structure_in_HSE06": {"point_group_within_0.04_Å": "m", "in_words": "One N has 2 Si at 1.69 Å, and lies 0.22 Å from a site of O, which in the perfect crystal has 2 neighbours at a mean 1.62 Å. A site of O, which in the perfect crystal has 2 neighbours at a mean 1.62 Å, is empty, with 2 Si at 1.38 Å from its middle. The largest moments, in μB, are 0.70 on N.", "nearest_atoms_Å": ["N 0.00 -1.12 1.11", "Si 1.31 0.75 -0.86", "Si -1.31 0.75 -0.86", "Si -1.62 -0.88 1.55", "Si 1.62 -0.88 1.55"]}, "Bader_charges_and_volumes_in_HSE06": "N -1.69 e and 18.9 Å³", "elastic_dipole_eV": {"HSE06": [-14.0, -2.1, -2.4, 1.5, 0.0, 0.0], "DD-r²SCAN": [-14.3, -2.2, -2.4, 1.5, 0.0, 0.0], "r²SCAN": [-13.2, -1.4, -1.6, 1.5, 0.0, 0.0]}, "relaxation_volume_Å3": {"HSE06": -5.9, "DD-r²SCAN": -5.8, "r²SCAN": -5.5}, "slopes_of_the_formation_energy": {"meV_per_%_of_biaxial_strain": {"(0 0 1)": {"HSE06": 154, "DD-r²SCAN": 159, "r²SCAN": 143}}, "meV_per_%_of_strain_under_uniaxial_stress": {"[1 0 0]": {"HSE06": 130, "DD-r²SCAN": 133, "r²SCAN": 126}}}}, {"charge": -1, "net_spin_μB": 0, "structure_in_HSE06": {"point_group_within_0.1_Å": "m", "in_words": "One N has 2 Si at 1.62 Å, and lies 0.22 Å from a site of O, which in the perfect crystal has 2 neighbours at a mean 1.62 Å. A site of O, which in the perfect crystal has 2 neighbours at a mean 1.62 Å, is empty, with 2 Si at 1.38 to 1.39 Å from its middle.", "nearest_atoms_Å": ["N 0.00 -1.25 1.14", "Si -1.31 0.86 -0.86", "Si 1.31 0.85 -0.86", "Si -1.51 -0.80 1.50", "Si 1.51 -0.80 1.50"]}, "Bader_charges_and_volumes_in_HSE06": "N -2.32 e and 22.0 Å³", "elastic_dipole_eV": {"HSE06": [-8.8, -4.4, -1.7, 1.9, 0.0, 0.0], "DD-r²SCAN": [-8.8, -4.4, -1.5, 1.9, 0.0, 0.0], "r²SCAN": [-7.9, -3.2, -0.7, 1.8, 0.0, 0.0]}, "relaxation_volume_Å3": {"HSE06": -5.2, "DD-r²SCAN": -5.0, "r²SCAN": -4.4}, "relaxation_volume_with_the_Fermi_level_at_the_conduction_band_Å3": {"HSE06": -14.5, "DD-r²SCAN": -15.1, "r²SCAN": -15.0}, "slopes_of_the_formation_energy": {"meV_per_%_of_biaxial_strain": {"(0 0 1)": {"HSE06": 127, "DD-r²SCAN": 129, "r²SCAN": 110}}, "meV_per_%_of_strain_under_uniaxial_stress": {"[1 0 0]": {"HSE06": 72, "DD-r²SCAN": 72, "r²SCAN": 68}}}}], "levels": [{"transition": "(+1/0)", "notes": ["These charges' lowest forms are different centres, on unlike sites, along unlike axes or with their parts exchanged. So this level and its shifts hold only if the defect can move from one to the other."], "above_the_valence_band_eV": {"HSE06": 1.9, "DD-r²SCAN": 2.61, "r²SCAN": 1.17}, "growth_of_its_distance_from_the_valence_band_meV_per_GPa": {"HSE06": -89, "DD-r²SCAN": -87, "r²SCAN": -85}, "growth_of_its_distance_from_the_conduction_band_meV_per_GPa": {"HSE06": 147, "DD-r²SCAN": 150, "r²SCAN": 151}}, {"transition": "(0/-1)", "above_the_valence_band_eV": {"HSE06": 2.08, "DD-r²SCAN": 3.06, "r²SCAN": 1.46}, "growth_of_its_distance_from_the_valence_band_meV_per_GPa": {"HSE06": 4, "DD-r²SCAN": 5, "r²SCAN": 7}, "growth_of_its_distance_from_the_conduction_band_meV_per_GPa": {"HSE06": 53, "DD-r²SCAN": 58, "r²SCAN": 59}}], "agreement_of_the_methods": "Each of the defect's volumes and slopes has 3 methods. Of the 15 that aren't close to zero, they agree on every sign, and their range is a median 7% of the largest size. They agree on the order of the charges' volumes.", "series_in_HSE06": {"hydrostatic_pressure": {"volume_change_%": [-1.5, 0.0, 1.5], "pressure_GPa": [2.08, 0.0, -2.21], "band_gap_eV": [6.716, 6.587, 6.467], "charge_+1": {"change_in_formation_energy_meV": [100, 0, -126], "the_same_at_the_conduction_band_meV": [229, 0, -247], "mean_distance_from_N_to_its_2_nearest_Si_Å": [1.605, 1.605, 1.605], "mean_distance_from_an_empty_site_of_O_to_its_neighbours_Å": [2.197, 2.221, 2.247]}, "charge_0": {"change_in_formation_energy_meV": [-78, 0, 78], "mean_distance_from_N_to_its_2_nearest_Si_Å": [1.692, 1.694, 1.698], "mean_distance_from_an_empty_site_of_O_to_its_neighbours_Å": [1.373, 1.378, 1.387]}, "charge_-1": {"change_in_formation_energy_meV": [-66, 0, 72], "mean_distance_from_N_to_its_2_nearest_Si_Å": [1.618, 1.618, 1.618], "mean_distance_from_an_empty_site_of_O_to_its_neighbours_Å": [1.379, 1.384, 1.392]}, "(+1/0)_between_different_centres_above_the_valence_band_eV": [1.719, 1.897, 2.102], "(0/-1)_above_the_valence_band_eV": [2.089, 2.076, 2.07], "notes": ["At +1.5%, the two levels of the charge 0 are in reverse order, so these forms give it no stable range there, though another of its centres might."]}, "biaxial_strain_on_(0 0 1)": {"strain_%": [-2.0, -1.0, 0.0, 1.0, 2.0], "stress_GPa": [-6.86, -3.59, 0.0, 3.87, 7.85], "volume_change_per_unit_strain": 1.71, "band_gap_eV": [6.892, 6.735, 6.587, 6.447, 6.306], "rise_of_the_valence_top_beyond_its_mean_slope_meV": [-27, -7, 0, -6, -22], "charge_+1": {"change_in_formation_energy_meV": [161, 117, 0, -194, -452], "the_same_at_the_conduction_band_meV": [466, 264, 0, -334, -734], "mean_distance_from_N_to_its_2_nearest_Si_Å": [1.605, 1.605, 1.605, 1.607, 1.612], "mean_distance_from_an_empty_site_of_O_to_its_neighbours_Å": [2.124, 2.171, 2.221, 2.274, 2.325]}, "charge_0": {"change_in_formation_energy_meV": [-313, -158, 0, 144, 261], "mean_distance_from_N_to_its_2_nearest_Si_Å": [1.685, 1.689, 1.694, 1.701, 1.71], "mean_distance_from_an_empty_site_of_O_to_its_neighbours_Å": [1.361, 1.365, 1.378, 1.401, 1.434]}, "charge_-1": {"change_in_formation_energy_meV": [-232, -125, 0, 123, 221], "mean_distance_from_N_to_its_2_nearest_Si_Å": [1.616, 1.617, 1.618, 1.619, 1.622], "mean_distance_from_an_empty_site_of_O_to_its_neighbours_Å": [1.368, 1.371, 1.384, 1.406, 1.439]}, "(+1/0)_between_different_centres_above_the_valence_band_eV": [1.422, 1.622, 1.897, 2.235, 2.61], "(0/-1)_above_the_valence_band_eV": [2.158, 2.109, 2.076, 2.055, 2.036], "notes": ["At +1% and +2%, the two levels of the charge 0 are in reverse order, so these forms give it no stable range there, though another of its centres might."]}, "uniaxial_stress_along_[1 0 0]": {"strain_%": [-1.0, 0.0, 1.0], "stress_GPa": [-2.97, 0.0, 3.0], "volume_change_per_unit_strain": 0.53, "band_gap_eV": [6.659, 6.587, 6.501], "charge_+1": {"change_in_formation_energy_meV": [31, 0, -54], "the_same_at_the_conduction_band_meV": [102, 0, -141], "mean_distance_from_N_to_its_2_nearest_Si_Å": [1.603, 1.605, 1.607], "mean_distance_from_an_empty_site_of_O_to_its_neighbours_Å": [2.184, 2.221, 2.257]}, "charge_0": {"change_in_formation_energy_meV": [-137, 0, 123], "mean_distance_from_N_to_its_2_nearest_Si_Å": [1.69, 1.694, 1.699], "mean_distance_from_an_empty_site_of_O_to_its_neighbours_Å": [1.362, 1.378, 1.397]}, "charge_-1": {"change_in_formation_energy_meV": [-80, 0, 64], "mean_distance_from_N_to_its_2_nearest_Si_Å": [1.616, 1.618, 1.619], "mean_distance_from_an_empty_site_of_O_to_its_neighbours_Å": [1.368, 1.384, 1.402]}, "(+1/0)_between_different_centres_above_the_valence_band_eV": [1.729, 1.897, 2.074], "(0/-1)_above_the_valence_band_eV": [2.134, 2.076, 2.018], "notes": ["At +1%, the two levels of the charge 0 are in reverse order, so these forms give it no stable range there, though another of its centres might."]}}, "run_times": ["HSE06 relaxation and search for lower states of the perfect supercell, in the DFT code (160 atoms): 24 s on one H200.", "HSE06 relaxation and search for lower states, in the DFT code, 3 runs (159 atoms): 24 to 30 s each on one H100.", "HSE06 relaxations and searches for lower states under strain of the perfect supercell, in the DFT code, 3 runs (160 atoms): 44 to 80 s each on one H200.", "HSE06 relaxations and searches for lower states under strain, in the DFT code, 3 runs (159 atoms): 142 to 174 s each on one H100.", "DD-r²SCAN relaxation and search for lower states of the perfect supercell, in the DFT code (160 atoms): 47 s on one H200.", "DD-r²SCAN relaxation and search for lower states, in the DFT code, 3 runs (159 atoms): 35 to 40 s each on one H100.", "r²SCAN relaxation and search for lower states of the perfect supercell, in the DFT code (160 atoms): 101 s on 8 vCPUs (AMD EPYC).", "r²SCAN relaxation and search for lower states, in the DFT code, 3 runs (159 atoms): 141 to 209 s each on 8 vCPUs (AMD EPYC 9755)."]}